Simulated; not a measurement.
{"formula": "RuSb2O6", "space_group": "P4_2/mnm", "property": "magnetic ordering temperature, exchange couplings and magnons", "method": {"name": "r²SCAN linear response, with a classical Monte Carlo", "program": "The DFT code and UppASD 6.0.2"}, "notes": ["These values belong to the calculated collinear order, which may well not be the real one, and another order would have others.", "The spins are turned slightly, with all the electrons free to relax, and the energy is mapped on E = −Σ J e·e over pairs of unit vectors, so a positive J favours parallel spins.", "The Curie–Weiss temperature is much rougher than an ordering temperature, and can have the wrong sign where couplings compete.", "A coupling's neighbours are the number of such pairs that an atom of its first site has, on average.", "The values leave out spin–orbit coupling.", "The remaining notes are on the crystal's structure and ground state.", "Without a U, r²SCAN can turn an insulating oxide or halide with moments into a metal.", "r²SCAN can give a metal moments that are too large, or that the real one lacks, and can choose the wrong order."], "caution": "Some of these results are doubtful; see the notes after them.", "values": {"curie_temperature_K": 14, "mean_field_temperature_K": 18, "curie_weiss_temperature_K": 18, "model_keeps_the_order": true, "magnon_bandwidth_meV": 77, "spin_wave_stiffness_meV_Å2": 274, "exchange_stiffness_pJ_per_m": 0.21, "mean_spins_with_what_they_induce_μB": {"Ru": 0.2}, "chief_couplings": [{"pair": "Ru–Ru", "distance_Å": 4.7, "neighbours": 4, "J_meV": 0.09}, {"pair": "Ru–Ru", "distance_Å": 5.79, "neighbours": 8, "J_meV": 0.18}, {"pair": "Ru–Ru", "distance_Å": 6.65, "neighbours": 2, "J_meV": 1.33}, {"pair": "Ru–Ru", "distance_Å": 6.65, "neighbours": 2, "J_meV": 0.16}]}, "structure": {"cell": {"a": 4.7, "c": 9.493}, "sites": [["Ru", "2a", 0, 0, 0], ["Sb", "4e", 0, 0, 0.3335], ["O", "4f", 0.3099, 0.3099, 0], ["O", "8j", 0.3045, 0.3045, 0.3291]], "relaxed_in": "r²SCAN", "starting_structure": "a guess, made by putting other elements into another crystal's structure, and relaxing or resizing it with learned potentials"}, "ground_state": {"method": "r²SCAN", "program": "dft", "energy_above_hull_meV_per_atom": 92, "magnetic_order": "ferromagnetic", "kind_of_order_is_decided_in_this_method": false}, "notes_on_the_results": {"notes": ["No d or f shell in it has a moment of over 0.25 μB, so the model takes the atoms with the largest moments for its spins. Such moments needn't act as rigid spins, so its temperatures may be far off.", "An oxide or a halide without a gap is often a false metal, whose couplings can be far from the real crystal's.", "In this calculation it is a metal.", "All of one atom's couplings add up to: Ru +4.74 meV. The model fades them out between 12 and 24 Å, and each sum is of the faded ones, though the chief couplings are given whole.", "In the model this order is stable against every small turn, so no spiral, canting or other order lies lower.", "Moments this small change their size as they turn, which the model leaves out, so the temperatures may be wrong by a factor of two or more.", "The magnons are from linear spin-wave theory without anisotropy. Their stiffness is the geometric mean of three principal values that run from 130 to 400 meV Å². The higher magnons would be broadened by the electrons' spin flips. The model holds these small moments at a fixed size, so its magnons may be far off.", "The response is on a k-mesh of 432 points, with a smearing of 0.1 eV.", "A metal's distant couplings converge slowly. In our test on 142 metals of up to 16 atoms, by the force theorem, a k-mesh 1.5 times as fine, with the couplings faded out by 36 Å, changed the mean-field temperature by a median 1%. It changed those stiffnesses and magnon speeds that we would give as values by a median 3%, and one in ten by over 14%, and it reversed the order's stability against small turns in 9 of the metals.", "The remaining notes are on the crystal's structure and ground state.", "The magnetic order is undecided, since a rougher run with opposed spins, which are slight within the atomic spheres, ended near or below parallel spins and wasn't followed up."]}, "run_times": {"this_property": ["r²SCAN single point (18 atoms, 64 k-points, spin-polarised, light settings): 11 s on 4 vCPUs (AMD EPYC).", "r²SCAN single point with exchange couplings (18 atoms, 432 k-points, spin-polarised): 4.9 min on 8 vCPUs (Intel Xeon).", "UppASD, classical Heisenberg Monte Carlo temperature scan with the model's ground state and spin waves (2 spins and 556 couplings per cell, supercells of some thousands of spins): 5.3 min on 2 vCPUs (AMD EPYC).", "Together these used 51 vCPU-minutes."]}}